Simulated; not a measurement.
{"formula": "ScMg3Ir8", "space_group": "P3m1", "property": "Bader charges", "method": {"name": "r²SCAN, with Bader's analysis of the density", "program": "our DFT code", "known_error": "In our tests on over 100 crystals, our DFT code's and VASP's mean charges of an element differed by 0.01 e in the median, and by about 0.3 e at most, in perchlorates, where our DFT code's match a calculation with all the electrons."}, "notes": ["Sites are numbered by element in the order of the structure's list, and are given only where an element's atoms differ by 0.05 e or more.", "A Bader charge is not an oxidation state: in a salt it's usually smaller, and in an alloy it also counts how the atoms share the space.", "Our own script averages the atoms' charges, and gives any maximum of the density on a bond between two like atoms of a non-metal or metalloid to those atoms.", "Electrons between the atoms, as in an electride, count as an atom's unless the density has a maximum there.", "The values leave out spin–orbit coupling."], "values": {"mean_charges_e": {"Sc": 1.71, "Mg": 1.65, "Ir": -0.83}, "charges_of_unlike_sites_e": {"Ir1": -0.75, "Ir2": -0.68, "Ir3": -0.86, "Ir4": -0.89}, "mean_basin_volumes_Å3": {"Sc": 10.5, "Mg": 5.8, "Ir": 20.9}}, "structure": {"cell": {"a": 5.168, "c": 8.433}, "sites": [["Sc", "1a", 0, 0, 0], ["Mg", "1a", 0, 0, 0.3659], ["Mg", "1b", "1/3", "2/3", 0.4942], ["Mg", "1b", "1/3", "2/3", 0.8515], ["Ir", "1c", "2/3", "1/3", 0.4236], ["Ir", "1c", "2/3", "1/3", 0.9227], ["Ir", "3d", 0.495, 0.505, 0.1744], ["Ir", "3d", 0.8381, 0.1619, 0.6751]], "relaxed_in": "r²SCAN", "starting_structure": "a guess, made by putting other elements into another crystal's structure, and relaxing or resizing it with learned potentials"}, "ground_state": {"method": "r²SCAN", "program": "our DFT code", "energy_above_hull_meV_per_atom": 0, "magnetic_order": "none"}, "run_times": {"this_property": ["Our DFT code, r²SCAN single point with Bader charges (12 atoms, 576 k-points): 47 s on 4 vCPUs (AMD EPYC)."]}}